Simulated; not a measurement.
{"property": "nucleation of a metal on a surface: a small cluster, flat against heaped", "metal": "Al", "atoms": 6, "substrate": "bare cubic TaN(100), distorted", "series": ["Al clusters on bare cubic TaN(100), distorted, by the number of atoms", "Clusters of 6 atoms on bare cubic TaN(100), distorted, by the metal", "Clusters of 6 Al atoms, by the substrate"], "slab": "The slab was cut from the bulk crystal, with 3 atomic layers. The lowest is held at the bulk's places. Its cell has 96 atoms. Real cubic TaN has vacancies. This perfect, thin slab distorts, which in r²SCAN+rVV10 lifts one top N in four and lowers the energy by about 0.17 eV for each top Ta. That pattern is this cell's, not a measured one, and another functional or an adsorbate can change it. ", "method": "Plane-wave PAW DFT, with a dipole correction, a 3×3 k-mesh and 0.15 eV of Gaussian smearing, from which the energies are extrapolated to none. PBEsol (cutoff 510 eV) chose the structures. r²SCAN+rVV10 (510 eV) and RPBE (510 eV) relaxed those again wherever they give a value, with no wider search. All are on r²SCAN+rVV10's lattice. In the DFT code each final energy had a search for lower electronic states with collinear spins, which doesn't try every magnetic order. There is no spin–orbit, zero-point or thermal term, and no vibrations were calculated. The free atom is in each method's lowest state, which needn't be the real atom's.", "search": "The learned potentials PET-MAD-S v1.6.0 and PET-OMat-S v1.0.0 (with D3) and a third one relaxed 550 random, grown and altered starts, and any that split or came within 4.3 Å of its periodic image was dropped. PBEsol at 450 eV on a 2×2 k-mesh shifted off Γ began to relax 20 of their low structures, and went on with 6, of which 3 had the full settings. A potential also chose some of the relaxations' steps, but every structure here ends on DFT's own forces (at most 0.06 eV/Å, or 0.08 in the other relaxed methods).", "definitions": "A cluster is heaped if an atom sits on top of others, or stands over 1.2 Å above one and clearly further from the slab, so an upright one counts. Any other is called flat, and can be tilted, puckered or even three-dimensional. Either may be a saddle. One under which a bond of the slab has parted counts apart, as reacted. Reactions, alloying and defects weren't searched for. But for their difference, the energies are of the lower of flat and heaped, and a positive binding is a gain.", "known_errors": "This method missed our own marks against measurements. In r²SCAN+rVV10, dimers' binding on metals had a median error of 47% (0.09 eV; always guessing the measured median gives 34%), too strong in 6 of 14, with the right sign in 10 of 11 changes over 0.1 eV. Lone atoms' binding, nearly all on metals, had a median error of 26% (0.53 eV; always guessing the measured median gives 15%), too strong in 21 of 26, with the right sign in 48 of 62 changes over 0.1 eV. Whether the flat cluster of six is the lower gave the observed wetting in 50 of 59 pairs, and wrongly said 'wets' in 9 and 'does not wet' in 0, while guessing that metals alone are wetted gets 50. No nitride, silica or passivated face was among these. A search of twice the effort from another seed, on 25 random pairs of this sort, ended over 0.1 eV lower for 8 of 129 structures and as much higher for 1 (by at most 1.2 eV, or 11% of that one's binding against free atoms). It found 6 forms that the first hadn't, and missed 3. With a denser mesh (and a metal one layer thicker) or a wider sheet, the binding per atom of 12 clusters of four against free atoms moved by at most 0.09 eV (2%). Heaped less flat moved by at most 0.11 eV (10% of its mean size), but for one case whose new search missed the lowest heap, by 2.0 eV.", "doubts": ["Some of these results are doubtful; see the notes after them."], "energies_eV": {"heaped less flat, for the whole cluster (positive if flat is lower)": {"PBEsol": 0.0, "r²SCAN+rVV10": 0.05, "RPBE": -0.29}, "binding per atom, against lone adatoms": {"PBEsol": 0.27, "r²SCAN+rVV10": 0.2, "RPBE": 0.23}, "binding of the last atom, against a lone adatom": {"PBEsol": 0.33, "r²SCAN+rVV10": 0.26, "RPBE": 0.42}, "energy per atom over the bulk metal": {"PBEsol": 0.18, "r²SCAN+rVV10": 0.15, "RPBE": 0.3}, "binding per atom, against free atoms": {"PBEsol": 3.63, "r²SCAN+rVV10": 3.58, "RPBE": 2.85}, "binding against two clusters, of 4 and 2 atoms": {"PBEsol": 0.14, "r²SCAN+rVV10": 0.19, "RPBE": 0.41}, "binding against two clusters, of 3 and 3 atoms": {"PBEsol": 0.11, "r²SCAN+rVV10": 0.33, "RPBE": 0.34}}, "agreement_on_the_sign": {"heaped less flat, for the whole cluster (positive if flat is lower)": "too close to tell, as a value is within 0.05 eV of zero", "binding per atom, against lone adatoms": "all 3 methods agree"}, "structures_in_PBEsol": {"surface_cell_ang": [[12.41, 0.0], [0.0, 12.41]], "flat": {"shape": "planar", "raised_atoms": 0, "distances_between_neighbours_ang": [2.85, 2.87, 2.93, 2.94, 3.03, 3.26], "each_atom's_nearest_in_the_slab_ang": ["N 1.99", "N 1.97", "N 1.98", "N 2.00", "N 1.98", "N 1.97"], "heights_over_the_clean_slab's_highest_atom_but_H_ang": [1.63, 1.6, 1.63, 1.66, 1.6, 1.59], "largest_move_of_a_slab_atom_but_H_ang": 0.4, "bader_charge_e": 3.05, "atoms'_Hirshfeld_moments_muB": [0.0, 0.0, 0.0, 0.0, 0.0, 0.0], "moment_of_the_cell_muB": 0.0, "work_function_eV": 4.03, "binding_within_the_cluster_lifted_off_and_frozen_eV": 9.32, "binding_of_that_frozen_cluster_to_the_slab_eV": 12.45, "distance_to_its_periodic_image_ang": 6.3, "atoms_from_its_middle_ang": ["Al 1.20 0.40 0.01", "Al -2.05 0.58 -0.02", "Al -1.99 -2.46 0.01", "Al 0.88 -2.53 0.04", "Al -2.08 3.50 -0.01", "Al 4.05 0.51 -0.03"], "nearest_slab_atoms_ang": ["N -2.20 0.55 -1.98", "N 4.08 0.50 -2.00", "N -2.06 -2.58 -1.97", "N -2.09 3.54 -2.00", "N 1.20 0.45 -1.98", "N 0.89 -2.62 -1.95", "Ta -0.50 -0.89 -1.96", "Ta -0.38 2.01 -1.89", "Ta 2.64 -1.24 -1.95", "Ta -3.83 2.11 -1.97", "Ta 2.50 2.18 -1.98", "Ta 5.71 2.06 -1.97", "Ta -3.80 -1.13 -1.98", "Ta 5.70 -1.09 -1.97", "Ta -3.75 5.11 -1.96", "Ta -0.51 5.20 -1.97", "Ta 2.51 -4.15 -1.97", "Ta -0.54 -4.33 -1.99", "Ta -3.73 -4.13 -1.96"]}, "heaped": {"shape": "three-dimensional", "raised_atoms": 1, "distances_between_neighbours_ang": [2.55, 2.58, 2.68, 2.68, 2.72, 2.98, 3.01, 3.01], "each_atom's_nearest_in_the_slab_ang": ["N 2.01", "N 2.02", "Ta 3.19", "N 2.01", "N 1.99", "N 1.97"], "heights_over_the_clean_slab's_highest_atom_but_H_ang": [1.69, 1.75, 2.91, 1.66, 1.64, 1.58], "largest_move_of_a_slab_atom_but_H_ang": 0.39, "bader_charge_e": 2.49, "atoms'_Hirshfeld_moments_muB": [0.0, 0.0, 0.0, 0.0, 0.0, 0.0], "moment_of_the_cell_muB": 0.0, "work_function_eV": 4.12, "binding_within_the_cluster_lifted_off_and_frozen_eV": 10.95, "binding_of_that_frozen_cluster_to_the_slab_eV": 10.83, "distance_to_its_periodic_image_ang": 5.8, "atoms_from_its_middle_ang": ["Al 0.68 -1.86 -0.19", "Al 1.21 1.10 -0.12", "Al -0.78 0.03 1.04", "Al -2.71 1.19 -0.21", "Al -2.33 -1.76 -0.23", "Al 3.92 1.29 -0.29"], "nearest_slab_atoms_ang": ["N 3.84 1.32 -2.26", "N -2.30 -1.78 -2.22", "N 0.63 -1.80 -2.20", "N -2.40 1.31 -2.20", "N 0.89 1.32 -2.11", "Ta 2.37 -0.44 -2.20", "Ta -4.07 -0.34 -2.21", "Ta 5.44 -0.31 -2.22", "Ta -3.95 2.94 -2.22", "Ta 2.24 -3.33 -2.21", "Ta 5.51 2.88 -2.22", "Ta -0.75 -0.09 -2.15", "Ta 2.25 2.99 -2.22", "Ta -0.78 -3.52 -2.22", "Ta -3.98 -3.33 -2.21", "Ta -0.73 2.87 -2.24", "N -5.46 1.29 -2.05"]}}, "lone_adatom": {"binding_against_the_free_atom_eV": {"PBEsol": 3.36, "r²SCAN+rVV10": 3.38, "RPBE": 2.62}, "in_PBEsol": {"each_atom's_nearest_in_the_slab_ang": ["N 1.96"], "heights_over_the_clean_slab's_highest_atom_but_H_ang": [1.54], "largest_move_of_a_slab_atom_but_H_ang": 0.42, "bader_charge_e": 0.46, "atoms'_Hirshfeld_moments_muB": [0.0], "moment_of_the_cell_muB": 0.0, "work_function_eV": 3.67}}, "free_atom's_unpaired_electrons": {"PBEsol": 1.0, "r²SCAN+rVV10": 1.0, "RPBE": 1.0}, "bulk_metal_cohesive_energy_eV": {"PBEsol": 3.81, "r²SCAN+rVV10": 3.74, "RPBE": 3.16}, "clean_slab_in_PBEsol": {"work_function_eV": 3.39}, "other_runs": "Those of the lone adatom, the clean slab and the other references are in this pair's record of two atoms, and each smaller cluster's in its own.", "notes_on_the_results": {"doubts": ["With 4, 5 and 6 Al a learned potential gave a lower structure that came too near its periodic image, such as an endless chain, so a larger cell may hold a lower and longer shape.", "The clean slab is magnetic in r²SCAN+rVV10, which may be an artefact, and the energies there include whatever of that magnetism the metal quenches."]}, "run_times": ["relaxations with a learned potential, and not DFT, 5 runs (102 atoms): 2 to 33 s each on one shared H100.", "search for a cluster's structures on the learned potential PET-MAD-S v1.6.0 (102 atoms): 520 s on 8 vCPUs (Intel Xeon).", "search for a cluster's structures on the learned potential PET-OMat-S v1.0.0 (102 atoms): 312 s on 8 vCPUs (AMD EPYC).", "PBEsol points of a first look at a cluster, in the DFT code, 9 runs (102 atoms): 97 to 258 s each on 8 vCPUs (AMD EPYC, Intel Xeon).", "PBEsol points of a first look at a cluster (first steps chosen on PET-MAD-S v1.6.0, corrected to them), in the DFT code, 5 runs (102 atoms): 107 to 261 s each on 8 vCPUs (AMD EPYC, Intel Xeon).", "PBEsol points of a first look at a cluster (first steps chosen on PET-OMat-S v1.0.0, corrected to them), in the DFT code, 6 runs (102 atoms): 123 to 239 s each on 8 vCPUs (AMD EPYC, Intel Xeon).", "PBEsol points that relax a cluster (first steps chosen on PET-MAD-S v1.6.0, corrected to them), in the DFT code, 4 runs (102 atoms): 315 to 3,457 s each on 8 vCPUs (AMD EPYC, Intel Xeon).", "PBEsol points that relax a cluster, in the DFT code (102 atoms): 263 s on 8 vCPUs (AMD EPYC).", "PBEsol points that relax a cluster (first steps chosen on PET-OMat-S v1.0.0, corrected to them), in the DFT code (102 atoms): 567 s on 8 vCPUs (Intel Xeon).", "PBEsol points that relax a cluster, with the search for lower states (first steps chosen on PET-MAD-S v1.6.0, corrected to them), in the DFT code, 3 runs (102 atoms): 1,301 to 1,377 s each on 32 vCPUs (AMD EPYC 9755).", "r²SCAN+rVV10 points that relax a cluster, with the search for lower states (first steps chosen on PET-MAD-S v1.6.0, corrected to them), in the DFT code, 2 runs (102 atoms): 6,031 to 6,898 s each on 32 vCPUs (AMD EPYC 9755, Intel Xeon).", "r²SCAN+rVV10 points that relax a cluster, with the search for lower states, in the DFT code, 2 runs (102 atoms): 6,010 to 8,919 s each on 32 vCPUs (Intel Xeon).", "RPBE points that relax a cluster, with the search for lower states (first steps chosen on PET-MAD-S v1.6.0, corrected to them), in the DFT code, 2 runs (102 atoms): 1,898 to 3,076 s each on 32 vCPUs (AMD EPYC 9755).", "PBEsol single points of a cluster lifted off its slab, with the search for lower states, in the DFT code, 2 runs (6 atoms): 20 to 122 s each on 8 vCPUs (AMD EPYC, Intel Xeon)."]}